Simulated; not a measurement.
{"title": "Ordered monolayers of R–CH=CH₂ (R = 1H,1H,2H,2H-perfluorodecyl) on Si(111), with one H on each top Si atom", "method": "Plane-wave PAW DFT in VASP 6.6.1, at 0 K with no vibrations. rev-vdW-DF2 relaxed the structures, and r²SCAN+rVV10, optB88-vdW and BEEF-vdW are single points on those. The three vdW-DFs use VASP's recommended PAW datasets at 500 eV, and r²SCAN+rVV10 harder ones at 600 eV. The single points have real-space projectors, a dipole correction and on a metal a finer mesh of k-points than the relaxations. Smearing is Gaussian, of 0.15 eV on a metal and otherwise 0.03, and energies are extrapolated to none. At each density, rigid molecules with extended chains were packed from random starts, the learned potential PET-MAD-S with D3 relaxed and varied the best of those, and DFT relaxed the lowest few. The free molecule is the lowest of up to four conformers, with its chain extended.", "known_errors": "This kind of calculation missed our marks against measured monolayers, each of which was compared at its measured density, or else at the one with the lowest energy per molecule. For 33 layers the change of work function was off by 0.5 to 0.6 eV (69 to 87%, by the functional), mostly too negative, which is about as poor as guessing one value. Only 8 of those were measured from a clean face, and there rev-vdW-DF2 was off by 0.4 eV (56%). The tilts of 22 were off by 23° (109%), mostly too large. The thicknesses of 13 were off by 18%, and the densities of 18 by 19%, both mostly too small. The energies are unchecked. A second, harder search of 55 random layers found a packing over 0.1 eV lower for 3 of them, by up to 0.3 eV (16%). It moved their changes of work function, which depend strongly on the packing, by about 0.14 eV (12%) on average, and by up to 1.6 eV. Finer k-points moved 16 layers' energies by at most 0.02 eV (0.3% on average). The layer is a perfect crystal with at most three molecules in its cell, on a flat face. So small a cell can space the heads unevenly, which overstates a layer's crowding. A real layer has disordered chains, domains and pinholes, and may rebuild the face, as thiolates do on Cu, Ag and Au by binding adatoms. The search started from the stated form of the head, with acidic protons free to move, so another form may be lower. No barrier to forming the layer, or to its falling apart, was calculated. The energies leave out the entropy that a gas loses on binding, and any solvent, so they don't by themselves say which density forms. ", "face": {"name": "Si(111), with one H on each top Si atom", "made": "The slab was cut from the bulk crystal, with 3 bilayers and an H-capped back. The lowest bilayer and its H are held. It keeps the lattice constants of r²SCAN+rVV10, and was relaxed again in each layer's own cell."}, "molecule": {"formula": "C₁₂H₇F₁₇", "smiles": "C=CCCC(F)(F)C(F)(F)C(F)(F)C(F)(F)C(F)(F)C(F)(F)C(F)(F)C(F)(F)F", "R": "1H,1H,2H,2H-perfluorodecyl"}, "equation": "Si–H* + R–CH=CH₂ → Si–CH₂CH₂R*", "notation": "* marks what is on the face, and a negative energy is downhill from the clean face and the gas. A tilt is from the face's normal, and the thickness runs from the clean face's highest atom to each molecule's highest, both other than H, and is averaged over the cell's molecules. The change of work function is that of the vacuum level over the face, against that under the slab. It leaves out band bending.", "layers": [{"molecules_per_nm²": 3.13, "area_per_molecule_Å²": 32.0, "molecules_in_the_cell": 2, "k_points": "2×3", "energy_of_the_equation_per_molecule_eV": {"rev-vdW-DF2": -2.07, "r²SCAN+rVV10": -2.26, "optB88-vdW": -2.53, "BEEF-vdW": -2.06}, "energy_per_area_in_rev-vdW-DF2_eV_per_nm²": -6.5, "change_of_work_function_eV": {"rev-vdW-DF2": 0.67, "r²SCAN+rVV10": 0.69, "optB88-vdW": 0.67, "BEEF-vdW": 0.68}, "tilt_of_each_tail_degrees": [37, 39], "thickness_Å": 14.0, "gauche_bonds_within_the_cell's_tails": 0, "each_molecule's_bonds_to_the_face_Å": ["C–Si 1.92", "C–Si 1.92"], "packings_relaxed_with_the_potential": 80, "DFT's_other_packings_above_it_eV_per_molecule": [0.0, 0.02]}, {"molecules_per_nm²": 2.61, "area_per_molecule_Å²": 38.4, "molecules_in_the_cell": 1, "k_points": "3×3", "energy_of_the_equation_per_molecule_eV": {"rev-vdW-DF2": -2.03, "r²SCAN+rVV10": -2.17, "optB88-vdW": -2.47, "BEEF-vdW": -2.03}, "energy_per_area_in_rev-vdW-DF2_eV_per_nm²": -5.3, "change_of_work_function_eV": {"rev-vdW-DF2": 0.52, "r²SCAN+rVV10": 0.54, "optB88-vdW": 0.53, "BEEF-vdW": 0.53}, "tilt_of_each_tail_degrees": [48], "thickness_Å": 12.4, "gauche_bonds_within_the_cell's_tails": 0, "each_molecule's_bonds_to_the_face_Å": ["C–Si 1.91"], "packings_relaxed_with_the_potential": 61, "DFT's_other_packings_above_it_eV_per_molecule": [0.02, 0.08]}, {"molecules_per_nm²": 2.23, "area_per_molecule_Å²": 44.8, "molecules_in_the_cell": 2, "k_points": "1×3", "energy_of_the_equation_per_molecule_eV": {"rev-vdW-DF2": -2.07, "r²SCAN+rVV10": -2.22, "optB88-vdW": -2.48, "BEEF-vdW": -2.04}, "energy_per_area_in_rev-vdW-DF2_eV_per_nm²": -4.6, "change_of_work_function_eV": {"rev-vdW-DF2": -0.11, "r²SCAN+rVV10": -0.1, "optB88-vdW": -0.12, "BEEF-vdW": -0.11}, "tilt_of_each_tail_degrees": [59, 54], "thickness_Å": 11.4, "gauche_bonds_within_the_cell's_tails": 0, "each_molecule's_bonds_to_the_face_Å": ["C–Si 1.91", "C–Si 1.92"], "packings_relaxed_with_the_potential": 80, "DFT's_other_packings_above_it_eV_per_molecule": [0.02, 0.14]}], "between_the_densities": {"molecules_per_nm²_with_the_lowest_energy_per_molecule": {"rev-vdW-DF2": 3.13, "r²SCAN+rVV10": 3.13, "optB88-vdW": 3.13, "BEEF-vdW": 3.13}, "one_density_is_within_0.05_eV_of_the_lowest_in_every_method": true, "energy_of_each_added_molecule_eV": {"from 2.23 to 2.61 per nm²": {"rev-vdW-DF2": -1.8, "r²SCAN+rVV10": -1.9, "optB88-vdW": -2.4, "BEEF-vdW": -2.0}, "from 2.61 to 3.13 per nm²": {"rev-vdW-DF2": -2.2, "r²SCAN+rVV10": -2.7, "optB88-vdW": -2.9, "BEEF-vdW": -2.2}}, "note": "An added molecule's energy is a small difference between two layers, which magnifies their errors several times."}, "structure_of_one_layer": {"molecules_per_nm²": 2.61, "cell_Å": [[-5.766, 3.329, 0.0], [-5.766, -3.329, 0.0], [0.0, 0.0, 48.0]], "atoms_Å": ["Si -5.77 1.11 2.50 held", "H -5.77 1.11 1.00 held", "Si -7.69 0.00 3.28 held", "Si -3.85 -0.00 5.63", "Si -5.77 -1.11 6.42", "Si -1.93 -1.09 8.80", "Si -3.85 -2.23 9.54", "H -9.62 1.03 11.04", "Si -1.92 1.11 2.50 held", "H -1.92 1.11 1.00 held", "Si -3.84 0.00 3.28 held", "Si -0.00 -0.00 5.64", "Si -7.69 2.22 6.44", "Si -3.84 2.20 8.79", "Si -5.78 1.11 9.55", "H -5.81 1.12 11.06", "Si -3.84 -2.22 2.50 held", "H -3.84 -2.22 1.00 held", "Si 0.00 0.00 3.28 held", "Si -7.69 0.00 5.64", "Si -3.85 2.21 6.43", "Si -5.77 -1.11 8.78", "Si -1.91 1.13 9.61", "C -7.57 -2.16 11.52", "C -8.75 -2.84 12.25", "C -8.27 -3.89 13.26", "C -9.44 -4.64 13.90", "C -8.96 -5.70 14.87", "F -8.20 -5.12 15.87", "F -8.13 -6.60 14.22", "C -10.10 -6.52 15.54", "F -11.04 -5.63 16.00", "F -10.70 -7.28 14.55", "C -9.68 -7.46 16.72", "F -9.22 -6.67 17.73", "F -8.66 -8.26 16.29", "C -10.82 -8.37 17.28", "F -11.17 -9.26 16.30", "F -11.90 -7.59 17.58", "C -10.43 -9.20 18.56", "F -9.39 -10.02 18.23", "F -10.03 -8.33 19.54", "C -11.60 -10.08 19.16", "F -12.59 -9.24 19.58", "F -12.09 -10.88 18.17", "C -11.17 -10.99 20.36", "F -10.21 -11.86 19.95", "F -10.67 -10.20 21.36", "C -12.33 -11.84 20.98", "F -12.84 -12.70 20.06", "F -13.33 -11.06 21.45", "F -11.82 -12.57 22.00", "H -7.46 -1.11 11.84", "H -6.62 -2.66 11.78", "H -9.37 -2.08 12.75", "H -9.43 -3.34 11.53", "H -7.67 -3.40 14.04", "H -7.61 -4.61 12.74", "H -10.09 -3.94 14.46", "H -10.06 -5.13 13.14"]}, "run_times": ["rev-vdW-DF2 relaxation of a molecule in VASP, with the learned potential PET-MAD-S choosing the steps, 2 runs (36 atoms): 497 to 506 s each on 32 vCPUs (AMD EPYC).", "single points of a molecule in VASP, in rev-vdW-DF2, optB88-vdW, BEEF-vdW (36 atoms): 1,509 s on 32 vCPUs (AMD EPYC).", "single points of a molecule in VASP, in r²SCAN+rVV10 (36 atoms): 500 s on 32 vCPUs (AMD EPYC).", "search over packings with the learned potential PET-MAD-S and D3, 2 runs (112 to 128 atoms): 708 to 859 s each on 32 vCPUs (AMD EPYC, Intel Xeon).", "rev-vdW-DF2 relaxation in VASP, with the learned potential PET-MAD-S choosing the steps, 12 runs (56 to 128 atoms): 397 to 1,930 s each on 32 vCPUs (AMD EPYC, Intel Xeon).", "rev-vdW-DF2 relaxation in VASP, with the learned potential PET-MAD-S choosing the steps, 4 runs (24 to 40 atoms): 211 to 478 s each on 16 vCPUs (AMD EPYC).", "single points in VASP, in rev-vdW-DF2, optB88-vdW, BEEF-vdW, 4 runs (56 to 128 atoms): 300 to 1,136 s each on 32 vCPUs (AMD EPYC, Intel Xeon).", "single points in VASP, in r²SCAN+rVV10, 6 runs (24 to 128 atoms): 249 to 1,654 s each on 32 vCPUs (AMD EPYC, Intel Xeon).", "single points in VASP, in rev-vdW-DF2, with spin, 3 runs (60 to 128 atoms): 270 to 718 s each on 32 vCPUs (AMD EPYC, Intel Xeon).", "single points in VASP, in rev-vdW-DF2, optB88-vdW, BEEF-vdW, 2 runs (24 to 40 atoms): 359 to 429 s each on 16 vCPUs (Intel Xeon).", "search over packings with the learned potential PET-MAD-S and D3 (60 atoms): 259 s on 16 vCPUs (Intel Xeon)."]}